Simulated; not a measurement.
{"material": "P4₂/mnm GeO₂(110) on Fm-3m ThO₂(110)", "family": "junctions of semiconductors and insulators", "design": {"substrate": "ThO2", "film": "GeO2", "fit": 1}, "method": "One abrupt interface between two stoichiometric slabs in vacuum, at 0 K, with the film strained to the substrate. Indices are on the axes of each space group's standard setting. Each crystal was relaxed beforehand in r²SCAN+rVV10 in VASP. The learned potential PET-MAD ranked its faces and endings, and with D3 chose the arrangement, and but for magnetic metals and some other magnets set the film's thinning and inner displacements and each slab's far face, which DFT holds as they are. r²SCAN+rVV10 in our DFT code (PAW, 480 eV, dipole correction) relaxed up to 6 Å on each side of the interface, and the same atoms of each slab alone, for up to three pairs of endings. The values are those of the pair with the highest work of separation less the cost of its two cuts, which is the potential's less what the bare slabs gain in DFT. Band edges are those of the unstrained bulk crystals in HSE06, plus any spin–orbit shift from r²SCAN in VASP, lined up by the atoms' potentials in each slab's middle, and followed to the interface along any field there.", "check_against_measurements": {"summary": "The valence offsets were compared with published measurements on 103 pairs, whatever face was measured, and the conduction offsets on 40, many of them derived from measured gaps. They were 0.91 and 0.93 eV off (root mean square). Half of the valence offsets were within 0.38 eV, but 19 missed by over 1 eV, and the worst by 3.9 eV. Sorted afterwards, those with a face that is said to be made neutral by a partly filled plane, or with a warning of a field, did no better than predicting no change, and those with a gap of over 6 eV were about 1.2 eV off. The work and the dipole are unchecked. About a fifth of the library was added after this comparison: most of its magnets, ordered alloys and semimetals, every crystal of over 24 atoms, and those with Pr, Nd or a noble gas.", "properties": {"valence offset": {"bar": "missed, with a mean error in a change of 0.92 eV, against a bar of 0.35 and 1.76 for predicting no change", "least_change_taken_as_resolved": "0.95 eV"}, "conduction offset": {"bar": "missed, with a mean error in a change of 0.70 eV, against a bar of 0.35 and 1.42 for predicting no change", "least_change_taken_as_resolved": "0.95 eV"}}}, "known_limit": "Our DFT code often warns that a k-mesh, which is shifted off Γ, lacks the crystal's symmetry. For 107 bulk crystals with that warning, the HSE06 gaps were within 0.1 eV of VASP's. Its effect on the slabs is untested.", "warnings": ["Nothing tests how far the two crystals would react in time, or whether this interface could be grown. Other faces, endings or oxygen contents can give very different values."], "caution": "Some of these results are doubtful; see the notes after them.", "substrate": {"formula": "ThO2", "space_group": "Fm-3m", "lattice_lengths_A": [5.59, 5.59, 5.59], "face": "(110)", "cells_in_the_ending": 1, "outer_planes_before_relaxing": "ThO₂, ThO₂ at 2.0 Å", "on_the_relaxed_bare_face": "each element's outermost atom lies at a depth of 0.0 Å for O and 0.1 Å for Th", "hse06_gap_eV": 6.03, "r2scan_rvv10_gap_without_spin_orbit_coupling_eV": 4.88, "spin_orbit_coupling_included": true, "bare_ionisation_energy_eV": 5.79, "bare_electron_affinity_eV": -0.24}, "film": {"formula": "GeO2", "space_group": "P4_2/mnm", "lattice_lengths_A": [4.4, 4.4, 2.875], "face": "(110)", "cells_in_the_ending": 1, "outer_planes_before_relaxing": "O, Ge₂O₂ at 1.2 Å, O at 2.4 Å", "on_the_relaxed_bare_face": "each element's outermost atom lies at a depth of 0.0 Å for O and 1.1 Å for Ge", "note": "The lattice lengths are the unstrained crystal's, and the bare levels the strained film's.", "hse06_gap_eV": 3.75, "r2scan_rvv10_gap_without_spin_orbit_coupling_eV": 2.51, "spin_orbit_coupling_included": true, "bare_ionisation_energy_eV": 9.63, "bare_electron_affinity_eV": 5.88}, "fit": "4 cells of GeO₂(110) on 3 of ThO₂(110), with [001] along [001], in 66.3 Å² and 234 atoms; the film is strained by −2.8% and −4.7% in the plane and +1.1% along its normal", "values": {"valence_offset_eV": -3.3, "conduction_offset_eV": -5.58, "work_of_separation_J_per_m2": 0.45, "shortest_distance_across_A": 2.71, "interface_dipole_eV": 0.55, "alignment": "staggered (type II), with the lower conduction edge in GeO₂ and the higher valence edge in ThO₂"}, "standard_errors": {"valence_offset_eV": 0.2, "conduction_offset_eV": 0.2, "interface_dipole_eV": 0.2}, "definitions": {"valence_offset_eV": "The film's valence edge less the substrate's.", "conduction_offset_eV": "The film's conduction edge less the substrate's.", "work_of_separation_J_per_m2": "The energy to part the interface into two relaxed slabs, with the film still strained.", "shortest_distance_across_A": "The shortest distance between an atom of the substrate and one of the film.", "interface_dipole_eV": "How far joining raises the film's levels against the substrate's, from where a common vacuum level puts them.", "standard_errors": "Rough allowances for tied endings, a field in a slab, charge in r²SCAN's bands or a semimetal's gap on the k-mesh. They aren't statistical, and leave out the method's own error."}, "search": ["the learned potential PET-MAD, with D3's dispersion, relaxed 32 placings, and has a work of separation of 0.91 J/m² for this one", "ThO₂ ends, before relaxing and in one cell of its face, in ThO₂, ThO₂ at 2.0 Å", "GeO₂ ends, before relaxing and in one cell of its face, in O, Ge₂O₂ at 1.2 Å, O at 2.4 Å"], "other_endings": [], "bonding": "shortest distance across 2.71 Å (O–O, the film's atom first); contacts within 1.17 times their covalent radii and 0.7 Å of both atoms' shortest: O–Th 6.0 per nm² at 2.81–2.88 Å", "structure": {"cell_A": [[0.0, 5.59, 0.0], [-11.857, 0.0, 0.0], [0.0, 0.0, 51.84]], "symbols": "Th O O Th O O Th O O Th O O Th O O Th O O Th O O Th O O Th O O Th O O Th O O Th O O Th O O Th O O Th O O Th O O Th O O Th O O Th O O Th O O Th O O Th O O Th O O Th O O Th O O Th O O Th O O Th O O Th O O Th O O O Ge Ge O O O O Ge Ge O O O O Ge Ge O O O O Ge Ge O O O O Ge Ge O O O O Ge Ge O O O O Ge Ge O O O O Ge Ge O O O O Ge Ge O O O O Ge Ge O O O O Ge Ge O O O O Ge Ge O O O O Ge Ge O O O O Ge Ge O O O O Ge Ge O O O O Ge Ge O O O O Ge Ge O O O O Ge Ge O O O O Ge Ge O O O O Ge Ge O O O O Ge Ge O O O O Ge Ge O O O O Ge Ge O O O O Ge Ge O O O", "substrate_atoms": 90, "positions_from_the_learned_potential_A": [[-5.92, 2.79, 6.91], [-7.9, 4.1, 6.8], [-7.9, 1.47, 6.8], [-7.9, 5.59, 8.58], [-5.93, 1.41, 8.7], [-5.93, 4.17, 8.7], [-5.93, 2.79, 10.7], [-7.91, 4.19, 10.68], [-7.91, 1.4, 10.68], [-7.9, 0.0, 12.65], [-5.93, 1.4, 12.65], [-5.93, 4.19, 12.65], [-5.93, 2.79, 14.62], [-7.9, 4.19, 14.62], [-7.9, 1.4, 14.62], [-7.9, 0.0, 16.6], [-5.93, 1.4, 16.6], [-5.93, 4.19, 16.6], [-5.93, 2.79, 18.58], [-7.9, 4.19, 18.58], [-7.9, 1.4, 18.58], [-7.86, 0.0, 20.6], [-5.93, 1.4, 20.54], [-5.93, 4.19, 20.54], [-5.93, 2.79, 22.8], [-7.85, 4.21, 22.57], [-7.85, 1.37, 22.58], [-7.97, 0.0, 24.52], [-5.93, 1.31, 24.62], [-5.93, 4.27, 24.61], [-1.97, 2.79, 6.91], [-3.95, 4.1, 6.8], [-3.95, 1.47, 6.8], [-3.95, 5.59, 8.58], [-1.97, 1.41, 8.7], [-1.98, 4.17, 8.7], [-1.97, 2.79, 10.7], [-3.95, 4.19, 10.68], [-3.95, 1.4, 10.68], [-3.95, 0.0, 12.65], [-1.98, 1.4, 12.65], [-1.98, 4.19, 12.65], [-1.98, 2.79, 14.62], [-3.95, 4.19, 14.62], [-3.95, 1.4, 14.62], [-3.95, 0.0, 16.6], [-1.98, 1.4, 16.6], [-1.98, 4.19, 16.6], [-1.98, 2.79, 18.58], [-3.95, 4.19, 18.58], [-3.95, 1.4, 18.58], [-3.99, 0.0, 20.6], [-2.02, 1.39, 20.5], [-2.02, 4.2, 20.5], [-2.01, 2.8, 22.55], [-4.01, 4.22, 22.57], [-4.01, 1.37, 22.58], [-3.88, 0.0, 24.52], [-1.9, 1.32, 24.24], [-1.9, 4.3, 24.23], [-9.88, 2.79, 6.91], [-11.86, 4.1, 6.8], [-11.86, 1.47, 6.8], [-11.86, 5.59, 8.58], [-9.88, 1.41, 8.7], [-9.88, 4.17, 8.7], [-9.88, 2.79, 10.7], [-0.0, 4.19, 10.68], [-0.0, 1.4, 10.68], [0.0, 0.0, 12.65], [-9.88, 1.4, 12.65], [-9.88, 4.19, 12.65], [-9.88, 2.79, 14.62], [0.0, 4.19, 14.62], [-11.86, 1.4, 14.62], [-11.86, 0.0, 16.6], [-9.88, 1.4, 16.6], [-9.88, 4.19, 16.6], [-9.88, 2.79, 18.58], [-11.86, 4.19, 18.58], [0.0, 1.4, 18.58], [-11.85, 0.0, 20.5], [-9.84, 1.39, 20.5], [-9.84, 4.2, 20.5], [-9.85, 2.8, 22.55], [-11.86, 4.19, 22.35], [-0.0, 1.41, 22.34], [-11.85, 0.01, 24.16], [-9.97, 1.32, 24.24], [-9.96, 4.3, 24.23], [-5.93, 1.34, 45.04], [-2.96, 1.34, 43.56], [-5.92, 2.74, 43.94], [-4.07, 2.74, 43.9], [-1.85, 2.74, 43.88], [-5.92, 1.34, 42.55], [-2.97, 1.34, 41.78], [-5.93, 1.34, 40.67], [-2.96, 2.74, 40.52], [-1.17, 2.73, 40.6], [-4.76, 2.73, 40.59], [-2.96, 1.34, 39.35], [-5.93, 1.34, 38.67], [-2.96, 1.34, 37.44], [-5.93, 2.74, 37.44], [-4.12, 2.73, 37.44], [-1.8, 2.74, 37.43], [-5.93, 1.34, 36.2], [-2.96, 1.34, 35.53], [-5.93, 1.34, 34.29], [-2.96, 2.74, 34.29], [-1.16, 2.73, 34.29], [-4.77, 2.74, 34.29], [-2.96, 1.34, 33.06], [-5.93, 1.34, 32.38], [-2.96, 1.34, 31.14], [-5.93, 2.73, 31.22], [-4.13, 2.74, 31.1], [-1.79, 2.74, 31.12], [-5.94, 1.34, 29.95], [-2.92, 1.35, 29.19], [-5.92, 1.34, 28.18], [-2.97, 2.74, 27.79], [-1.11, 2.73, 27.77], [-4.81, 2.73, 27.87], [-3.04, 1.29, 26.71], [-11.86, 1.34, 45.04], [-8.89, 1.34, 43.56], [-11.85, 2.74, 43.94], [-10.0, 2.74, 43.9], [-7.78, 2.74, 43.88], [-11.85, 1.34, 42.55], [-8.89, 1.34, 41.78], [-11.85, 1.34, 40.67], [-8.89, 2.74, 40.52], [-7.1, 2.73, 40.6], [-10.69, 2.73, 40.59], [-8.89, 1.34, 39.35], [-0.0, 1.34, 38.67], [-8.89, 1.34, 37.44], [-11.85, 2.74, 37.44], [-10.05, 2.73, 37.44], [-7.73, 2.74, 37.43], [-11.85, 1.34, 36.2], [-8.89, 1.34, 35.53], [-11.86, 1.34, 34.29], [-8.89, 2.74, 34.29], [-7.08, 2.73, 34.29], [-10.7, 2.74, 34.29], [-8.89, 1.34, 33.06], [-0.0, 1.34, 32.38], [-8.89, 1.34, 31.14], [-0.0, 2.74, 31.23], [-10.07, 2.73, 31.11], [-7.73, 2.74, 31.12], [-0.01, 1.34, 29.94], [-8.9, 1.35, 29.19], [-11.86, 1.34, 28.19], [-8.87, 2.74, 27.8], [-7.03, 2.73, 27.82], [-10.73, 2.73, 27.81], [-8.83, 1.29, 26.71], [-5.93, 4.13, 45.04], [-2.96, 4.13, 43.56], [-5.92, 5.53, 43.94], [-4.07, 5.53, 43.9], [-1.85, 5.53, 43.88], [-5.92, 4.13, 42.55], [-2.97, 4.13, 41.78], [-5.93, 4.13, 40.67], [-2.96, 5.53, 40.52], [-1.17, 5.53, 40.6], [-4.76, 5.53, 40.59], [-2.96, 4.13, 39.35], [-5.93, 4.13, 38.67], [-2.96, 4.13, 37.44], [-5.93, 5.53, 37.44], [-4.12, 5.53, 37.44], [-1.8, 5.53, 37.43], [-5.93, 4.13, 36.2], [-2.96, 4.13, 35.53], [-5.93, 4.13, 34.29], [-2.96, 5.53, 34.29], [-1.16, 5.53, 34.29], [-4.77, 5.53, 34.29], [-2.96, 4.13, 33.06], [-5.93, 4.13, 32.38], [-2.96, 4.13, 31.14], [-5.93, 5.53, 31.23], [-4.13, 5.53, 31.1], [-1.79, 5.53, 31.12], [-5.94, 4.13, 29.95], [-2.92, 4.12, 29.19], [-5.92, 4.13, 28.18], [-2.96, 5.53, 27.94], [-1.1, 5.53, 27.75], [-4.81, 5.53, 27.87], [-3.04, 4.18, 26.71], [-11.86, 4.13, 45.04], [-8.89, 4.13, 43.56], [-11.85, 5.53, 43.94], [-10.0, 5.53, 43.9], [-7.78, 5.53, 43.88], [-11.85, 4.13, 42.55], [-8.89, 4.13, 41.78], [-11.85, 4.13, 40.67], [-8.89, 5.53, 40.52], [-7.1, 5.53, 40.6], [-10.69, 5.53, 40.59], [-8.89, 4.13, 39.35], [-0.0, 4.13, 38.67], [-8.89, 4.13, 37.44], [-11.85, 5.53, 37.44], [-10.05, 5.53, 37.44], [-7.73, 5.53, 37.43], [-11.85, 4.13, 36.2], [-8.89, 4.13, 35.53], [-11.86, 4.13, 34.29], [-8.89, 5.53, 34.29], [-7.08, 5.53, 34.29], [-10.7, 5.53, 34.29], [-8.89, 4.13, 33.06], [-0.0, 4.13, 32.38], [-8.89, 4.13, 31.14], [-0.0, 5.53, 31.23], [-10.07, 5.53, 31.1], [-7.73, 5.53, 31.11], [-0.01, 4.13, 29.94], [-8.9, 4.12, 29.19], [-11.86, 4.13, 28.18], [-8.89, 5.53, 27.94], [-7.03, 5.53, 27.81], [-10.74, 5.53, 27.81], [-8.83, 4.18, 26.71]], "relaxed_positions_A": [[-5.92, 2.79, 6.91], [-7.9, 4.1, 6.8], [-7.9, 1.47, 6.8], [-7.9, 5.59, 8.58], [-5.93, 1.41, 8.7], [-5.93, 4.17, 8.7], [-5.93, 2.79, 10.7], [-7.91, 4.19, 10.68], [-7.91, 1.4, 10.68], [-7.9, 0.0, 12.65], [-5.93, 1.4, 12.65], [-5.93, 4.19, 12.65], [-5.93, 2.79, 14.62], [-7.9, 4.19, 14.62], [-7.9, 1.4, 14.62], [-7.9, 0.0, 16.6], [-5.93, 1.4, 16.6], [-5.93, 4.19, 16.6], [-5.93, 2.79, 18.58], [-7.9, 4.19, 18.58], [-7.9, 1.4, 18.58], [-7.88, -0.0, 20.54], [-5.93, 1.4, 20.57], [-5.93, 4.19, 20.57], [-5.93, 2.79, 22.7], [-7.85, 4.21, 22.58], [-7.86, 1.38, 22.58], [-7.97, 0.0, 24.43], [-5.93, 1.32, 24.65], [-5.93, 4.26, 24.65], [-1.97, 2.79, 6.91], [-3.95, 4.1, 6.8], [-3.95, 1.47, 6.8], [-3.95, 5.59, 8.58], [-1.97, 1.41, 8.7], [-1.98, 4.17, 8.7], [-1.97, 2.79, 10.7], [-3.95, 4.19, 10.68], [-3.95, 1.4, 10.68], [-3.95, 0.0, 12.65], [-1.98, 1.4, 12.65], [-1.98, 4.19, 12.65], [-1.98, 2.79, 14.62], [-3.95, 4.19, 14.62], [-3.95, 1.4, 14.62], [-3.95, 0.0, 16.6], [-1.98, 1.4, 16.6], [-1.98, 4.19, 16.6], [-1.98, 2.79, 18.58], [-3.95, 4.19, 18.58], [-3.95, 1.4, 18.58], [-3.98, 0.0, 20.54], [-2.01, 1.39, 20.54], [-2.01, 4.2, 20.54], [-1.99, 2.8, 22.55], [-4.0, 4.21, 22.58], [-4.0, 1.38, 22.59], [-3.88, 0.0, 24.43], [-1.91, 1.33, 24.34], [-1.91, 4.29, 24.33], [-9.88, 2.79, 6.91], [-11.86, 4.1, 6.8], [-11.86, 1.47, 6.8], [-11.86, 5.59, 8.58], [-9.88, 1.41, 8.7], [-9.88, 4.17, 8.7], [-9.88, 2.79, 10.7], [-0.0, 4.19, 10.68], [-0.0, 1.4, 10.68], [0.0, 0.0, 12.65], [-9.88, 1.4, 12.65], [-9.88, 4.19, 12.65], [-9.88, 2.79, 14.62], [0.0, 4.19, 14.62], [-11.86, 1.4, 14.62], [-11.86, 0.0, 16.6], [-9.88, 1.4, 16.6], [-9.88, 4.19, 16.6], [-9.88, 2.79, 18.58], [-11.86, 4.19, 18.58], [0.0, 1.4, 18.58], [-11.86, 0.0, 20.49], [-9.85, 1.39, 20.54], [-9.85, 4.2, 20.54], [-9.87, 2.8, 22.55], [-11.86, 4.19, 22.42], [0.0, 1.4, 22.42], [-11.86, 0.01, 24.21], [-9.95, 1.33, 24.34], [-9.94, 4.28, 24.33], [-5.93, 1.33, 45.11], [-2.96, 1.33, 43.62], [-5.92, 2.73, 44.01], [-4.07, 2.73, 43.97], [-1.85, 2.73, 43.95], [-5.92, 1.33, 42.61], [-2.96, 1.33, 41.84], [-5.92, 1.33, 40.74], [-2.96, 2.73, 40.58], [-1.17, 2.73, 40.66], [-4.76, 2.73, 40.66], [-2.96, 1.33, 39.41], [-5.93, 1.33, 38.74], [-2.96, 1.33, 37.5], [-5.92, 2.73, 37.5], [-4.12, 2.73, 37.5], [-1.8, 2.73, 37.5], [-5.92, 1.33, 36.27], [-2.96, 1.33, 35.59], [-5.92, 1.33, 34.36], [-2.96, 2.73, 34.36], [-1.15, 2.73, 34.36], [-4.77, 2.73, 34.36], [-2.96, 1.33, 33.12], [-5.93, 1.33, 32.45], [-2.96, 1.33, 31.14], [-5.93, 2.73, 31.26], [-4.13, 2.73, 31.21], [-1.79, 2.73, 31.22], [-5.92, 1.33, 30.01], [-2.93, 1.34, 29.27], [-5.93, 1.33, 28.2], [-2.98, 2.73, 27.8], [-1.13, 2.73, 27.87], [-4.81, 2.73, 27.96], [-3.05, 1.28, 26.79], [-11.85, 1.33, 45.11], [-8.89, 1.33, 43.62], [-11.85, 2.73, 44.01], [-10.0, 2.73, 43.97], [-7.78, 2.73, 43.95], [-11.85, 1.33, 42.61], [-8.89, 1.33, 41.84], [-11.85, 1.33, 40.74], [-8.89, 2.73, 40.58], [-7.09, 2.73, 40.66], [-10.68, 2.73, 40.66], [-8.89, 1.33, 39.41], [0.0, 1.33, 38.74], [-8.89, 1.33, 37.5], [-11.85, 2.73, 37.5], [-10.05, 2.73, 37.5], [-7.73, 2.73, 37.5], [-11.85, 1.33, 36.27], [-8.89, 1.33, 35.59], [-11.85, 1.33, 34.36], [-8.89, 2.73, 34.36], [-7.08, 2.73, 34.36], [-10.69, 2.73, 34.36], [-8.89, 1.33, 33.12], [0.0, 1.33, 32.45], [-8.89, 1.33, 31.14], [0.0, 2.73, 31.27], [-10.06, 2.73, 31.22], [-7.73, 2.73, 31.2], [0.01, 1.33, 29.99], [-8.94, 1.34, 29.27], [-11.86, 1.33, 28.21], [-8.88, 2.73, 27.8], [-7.05, 2.73, 27.98], [-10.73, 2.73, 27.85], [-8.8, 1.28, 26.79], [-5.93, 4.13, 45.11], [-2.96, 4.13, 43.62], [-5.92, 5.52, 44.01], [-4.07, 5.52, 43.97], [-1.85, 5.52, 43.95], [-5.92, 4.12, 42.61], [-2.96, 4.13, 41.84], [-5.92, 4.12, 40.74], [-2.96, 5.52, 40.58], [-1.17, 5.52, 40.66], [-4.76, 5.52, 40.66], [-2.96, 4.13, 39.41], [-5.93, 4.13, 38.74], [-2.96, 4.13, 37.5], [-5.92, 5.52, 37.5], [-4.12, 5.52, 37.5], [-1.8, 5.53, 37.5], [-5.92, 4.13, 36.27], [-2.96, 4.13, 35.59], [-5.92, 4.13, 34.36], [-2.96, 5.52, 34.36], [-1.15, 5.52, 34.36], [-4.77, 5.53, 34.36], [-2.96, 4.13, 33.12], [-5.93, 4.13, 32.45], [-2.96, 4.12, 31.14], [-5.93, 5.52, 31.26], [-4.12, 5.52, 31.21], [-1.79, 5.52, 31.21], [-5.92, 4.12, 30.01], [-2.93, 4.12, 29.27], [-5.93, 4.12, 28.2], [-2.97, 5.52, 27.97], [-1.12, 5.52, 27.87], [-4.81, 5.52, 27.97], [-3.05, 4.17, 26.79], [-11.85, 4.13, 45.11], [-8.89, 4.13, 43.62], [-11.85, 5.52, 44.01], [-10.0, 5.52, 43.97], [-7.78, 5.52, 43.95], [-11.85, 4.12, 42.61], [-8.89, 4.13, 41.84], [-11.85, 4.12, 40.74], [-8.89, 5.52, 40.58], [-7.09, 5.52, 40.66], [-10.68, 5.52, 40.66], [-8.89, 4.13, 39.41], [0.0, 4.13, 38.74], [-8.89, 4.13, 37.5], [-11.85, 5.52, 37.5], [-10.05, 5.52, 37.5], [-7.73, 5.53, 37.5], [-11.85, 4.13, 36.27], [-8.89, 4.13, 35.59], [-11.85, 4.13, 34.36], [-8.89, 5.52, 34.36], [-7.08, 5.52, 34.36], [-10.69, 5.53, 34.36], [-8.89, 4.13, 33.12], [0.0, 4.13, 32.45], [-8.89, 4.12, 31.14], [0.0, 5.52, 31.27], [-10.06, 5.52, 31.22], [-7.73, 5.52, 31.2], [0.01, 4.13, 29.99], [-8.94, 4.12, 29.27], [-11.86, 4.12, 28.2], [-8.89, 5.52, 27.97], [-7.05, 5.52, 27.99], [-10.74, 5.52, 27.85], [-8.8, 4.17, 26.79]], "largest_force_eV_per_A": 0.07}, "notes_on_the_results": {"warnings": ["In the slab of GeO₂, the elements' potentials have shifted from the bulk's by amounts that differ by 0.26 eV, and their mean places its edges.", "In r²SCAN's narrower gaps the two crystals' bands overlap, so charge that passes between them may make the offsets too small."]}, "run_times": ["structure search with the learned potential PET-MAD and D3 (234 atoms): 1,067 s on 16 vCPUs (AMD EPYC).", "r²SCAN+rVV10 potentials and edges of a bulk crystal in our DFT code, 2 runs (3 to 6 atoms): 4 s each on 16 vCPUs (AMD EPYC).", "HSE06 band edges of a bulk crystal in our DFT code, 2 runs (3 to 6 atoms): 5 to 6 s each on 16 vCPUs (AMD EPYC).", "r²SCAN+rVV10 relaxation of a slab in our DFT code, 3 runs (90 to 234 atoms): 74 to 1,589 s each on 16 vCPUs (AMD EPYC, Intel Xeon).", "r²SCAN+rVV10 single point of a slab in our DFT code, 3 runs (90 to 234 atoms): 32 to 309 s each on 16 vCPUs (AMD EPYC)."]}